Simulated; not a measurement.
{"formula": "La8Si5Sb", "space_group": "I-4", "property": "plasma frequency and Fermi velocity", "method": {"name": "r²SCAN", "program": "The DFT code and BoltzTraP2 26.3.1", "known_error": "In our tests on 28 metals, its plasma frequencies missed the measured ones by 13% in the median and were mostly too high, most of all in the magnets Fe and FeSn, at 1.7 and 2.6 times the measured."}, "notes": ["BoltzTraP2 interpolated the bands from 75 irreducible k-points. The sums over the Fermi surface are at 300 K, without spin–orbit coupling. The plasma frequency is Drude's, unscreened. All electrons are taken to have one mean free path λ, which isn't calculated. Correlations that make electrons heavier are left out."], "structure": {"cell": {"a": 9.427, "c": 9.383}, "sites": [["La", "8g", 0.0657, 0.3134, 0.9373], ["La", "8g", 0.0695, 0.1723, 0.3115], ["Si", "2a", 0, 0, 0], ["Si", "8g", 0.1263, 0.2492, 0.6242], ["Sb", "2c", 0, 0.5, 0.25]], "relaxed_in": "r²SCAN", "starting_structure": "a guess, made by putting other elements into another crystal's structure, and relaxing or resizing it with learned potentials"}, "values": {"plasma_frequency_eV": 1.34, "rms_fermi_velocity_1e5_m_per_s": 1.63, "resistivity_times_mean_free_path_1e-16_ohm_m2": 50.6, "lowest_plasma_frequency_eV": 1.04, "highest_plasma_frequency_eV": 1.78, "resistivity_times_mean_free_path_along_best_axis_1e-16_ohm_m2": 30.6, "resistivity_times_mean_free_path_along_worst_axis_1e-16_ohm_m2": 75.4}, "ground_state": {"method": "r²SCAN", "program": "dft", "energy_above_hull_meV_per_atom": 4, "magnetic_order": "none"}, "notes_on_the_results": {"notes": ["The plasma frequency is 1.04 eV in the ab plane and 1.78 along c, with a root mean square of 1.34. On their own k-mesh, these sums have 0.76 states per eV and atom at the Fermi level.", "The resistivity times λ is 75.4 × 10⁻¹⁶ Ω m² in the ab plane and 30.6 along c, with a harmonic mean of 50.6."]}, "run_times": {"this_property": ["r²SCAN single point with band energies, 3 runs (14 atoms, 108 k-points): from 17 s (bands at 32 k-points) to 76 s (bands at 320 k-points) on 16 vCPUs (AMD EPYC), summing to 2.0 min.", "BoltzTraP2, band interpolation and Boltzmann transport, 2 runs (14 atoms, 9 bands): 3 s (32 irreducible k-points) and 3 s (75 irreducible k-points) on 4 vCPUs (AMD EPYC).", "Together these used 33 vCPU-minutes."]}}